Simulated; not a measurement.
{"series": "On Ru(0001) with an adatom, one Ru atom takes 2 of an anionic ligand", "what_changes": "the ligand", "about": "These values are gathered from the members' own records, and the series may have further members that aren't given here. A pair of members is compared in the methods that have both. The methods disagree on it if two put it in opposite orders, each by more than any stated margin, and it's otherwise too close to tell if one is within that margin. Signs are counted likewise. A percentage is null where the mean size is within the margin. Agreement between methods doesn't show that they're right.", "quantities": [{"quantity": "the energy to take up the last ligand from its acid, in eV", "methods_and_checks": ["A model of a step in thermal atomic layer etching. Materials and reagents are varied systematically, so this pair needn't be a known or workable etch. Each value is the energy of its equation's right side less the left, so a large positive one is a very unfavourable step. What isn't in square brackets is a gas. Each gas is the one written molecule, though some would condense or form dimers, as those of Al and Ga do strongly. Plane-wave PAW DFT, with no zero-point terms. Learned potentials proposed the structures, r²SCAN+rVV10 converged them, and any other method is a single point on those. RPBE has no dispersion term, so can put a state that dispersion binds, as it does a large adsorbed molecule, far too high. This sort of step hasn't been checked against measurements on surfaces."], "members": [{"member": "HCOO", "note": "[Ru with 1 HCOO] + HCOOH → [Ru with 2 HCOO] + 0.5 H₂. Its own record lists a doubt.", "r²SCAN+rVV10": -1.32, "rev-vdW-DF2": -1.06, "RPBE": -0.32}, {"member": "acac", "note": "[Ru with 1 acac] + Hacac → [Ru with 2 acac] + 0.5 H₂. A ligand's carbon atoms bond to the terrace. acac is acetylacetonate. Its own record lists a doubt.", "r²SCAN+rVV10": -2.16, "rev-vdW-DF2": -1.73, "RPBE": 1.19}, {"member": "hfac", "note": "[Ru with 1 hfac] + Hhfac → [Ru with 2 hfac] + 0.5 H₂. A ligand's carbon atoms bond to the terrace. The surface has reduced one hfac or more, by their Bader charges. hfac is hexafluoroacetylacetonate. Its own record lists a doubt.", "r²SCAN+rVV10": -3.24, "rev-vdW-DF2": -2.59}]}, {"quantity": "the energy for the atom to leave with its ligands, in eV", "methods_and_checks": ["A model of a step in thermal atomic layer etching. Materials and reagents are varied systematically, so this pair needn't be a known or workable etch. Each value is the energy of its equation's right side less the left, so a large positive one is a very unfavourable step. What isn't in square brackets is a gas. Each gas is the one written molecule, though some would condense or form dimers, as those of Al and Ga do strongly. Plane-wave PAW DFT, with no zero-point terms. Learned potentials proposed the structures, r²SCAN+rVV10 converged them, and any other method is a single point on those. RPBE has no dispersion term, so can put a state that dispersion binds, as it does a large adsorbed molecule, far too high. This sort of step hasn't been checked against measurements on surfaces."], "members": [{"member": "HCOO", "note": "[Ru with 2 HCOO] → [flat surface] + Ru(HCOO)₂. Its own record lists a doubt.", "r²SCAN+rVV10": 4.53, "rev-vdW-DF2": 4.48, "RPBE": 2.71}, {"member": "acac", "note": "[Ru with 2 acac] → [flat surface] + Ru(acac)₂. A ligand's carbon atoms bond to the terrace. Its own record lists a doubt.", "r²SCAN+rVV10": 4.58, "rev-vdW-DF2": 4.18, "RPBE": 0.25}, {"member": "hfac", "note": "[Ru with 2 hfac] → [flat surface] + Ru(hfac)₂. A ligand's carbon atoms bond to the terrace. The surface has reduced one hfac or more, by their Bader charges. Its own record lists a doubt.", "r²SCAN+rVV10": 5.7, "rev-vdW-DF2": 4.85, "RPBE": 0.22}], "agreement": {"margin": 0.03, "all methods but RPBE": {"on_each_member's_sign": {"agree": 3, "disagree": 0}, "on_each_pair's_order": {"agree": 2, "disagree": 1}}, "all methods": {"on_each_member's_sign": {"agree": 3, "disagree": 0}, "on_each_pair's_order": {"agree": 0, "disagree": 2, "too_close_to_tell": 1}}, "rev-vdW-DF2 against r²SCAN+rVV10": {"on_each_member's_sign": {"agree": 3, "disagree": 0}, "on_each_pair's_order": {"agree": 2, "disagree": 1}, "mean_difference": -0.433, "mean_absolute_difference_as_percent_of_the_mean_size": 8.8, "mean_absolute_difference_in_changes_between_members_as_percent_of_their_mean_size": 68.4}, "RPBE against r²SCAN+rVV10": {"on_each_member's_sign": {"agree": 3, "disagree": 0}, "on_each_pair's_order": {"agree": 0, "disagree": 2, "too_close_to_tell": 1}, "mean_difference": -3.88, "mean_absolute_difference_as_percent_of_the_mean_size": 78.5, "mean_absolute_difference_in_changes_between_members_as_percent_of_their_mean_size": 312.8}}}, {"quantity": "the energy of the whole removal from this site, in eV", "methods_and_checks": ["A model of a step in thermal atomic layer etching. Materials and reagents are varied systematically, so this pair needn't be a known or workable etch. Each value is the energy of its equation's right side less the left, so a large positive one is a very unfavourable step. What isn't in square brackets is a gas. Each gas is the one written molecule, though some would condense or form dimers, as those of Al and Ga do strongly. Plane-wave PAW DFT, with no zero-point terms. Learned potentials proposed the structures, r²SCAN+rVV10 converged them, and any other method is a single point on those. RPBE has no dispersion term, so can put a state that dispersion binds, as it does a large adsorbed molecule, far too high. This sort of step hasn't been checked against measurements on surfaces."], "members": [{"member": "HCOO", "note": "[surface] + 2 HCOOH → [flat surface] + Ru(HCOO)₂ + H₂. Its own record lists a doubt.", "r²SCAN+rVV10": 1.65, "rev-vdW-DF2": 2.04, "RPBE": 1.69}, {"member": "acac", "note": "[surface] + 2 Hacac → [flat surface] + Ru(acac)₂ + H₂. Its own record lists a doubt.", "r²SCAN+rVV10": 0.56, "rev-vdW-DF2": 0.85, "RPBE": 0.79}, {"member": "hfac", "note": "[surface] + 2 Hhfac → [flat surface] + Ru(hfac)₂ + H₂. Its own record lists a doubt.", "r²SCAN+rVV10": 0.29, "rev-vdW-DF2": 0.58, "RPBE": 0.57}], "agreement": {"margin": 0.03, "all methods but RPBE": {"on_each_member's_sign": {"agree": 3, "disagree": 0}, "on_each_pair's_order": {"agree": 3, "disagree": 0}}, "all methods": {"on_each_member's_sign": {"agree": 3, "disagree": 0}, "on_each_pair's_order": {"agree": 3, "disagree": 0}}, "rev-vdW-DF2 against r²SCAN+rVV10": {"on_each_member's_sign": {"agree": 3, "disagree": 0}, "on_each_pair's_order": {"agree": 3, "disagree": 0}, "mean_difference": 0.323, "mean_absolute_difference_as_percent_of_the_mean_size": 38.8, "mean_absolute_difference_in_changes_between_members_as_percent_of_their_mean_size": 7.4}, "RPBE against r²SCAN+rVV10": {"on_each_member's_sign": {"agree": 3, "disagree": 0}, "on_each_pair's_order": {"agree": 3, "disagree": 0}, "mean_difference": 0.183, "mean_absolute_difference_as_percent_of_the_mean_size": 22.0, "mean_absolute_difference_in_changes_between_members_as_percent_of_their_mean_size": 17.6}}}, {"quantity": "the energy of the whole removal from the bulk crystal, in eV", "methods_and_checks": ["A model of a step in thermal atomic layer etching. Materials and reagents are varied systematically, so this pair needn't be a known or workable etch. Each value is the energy of its equation's right side less the left, so a large positive one is a very unfavourable step. What isn't in square brackets is a gas. Each gas is the one written molecule, though some would condense or form dimers, as those of Al and Ga do strongly. Plane-wave PAW DFT, with no zero-point terms. Learned potentials proposed the structures, r²SCAN+rVV10 converged them, and any other method is a single point on those. RPBE has no dispersion term, so can put a state that dispersion binds, as it does a large adsorbed molecule, far too high. This sort of step hasn't been checked against measurements on surfaces."], "members": [{"member": "HCOO", "note": "[Ru's share of the crystal] + 2 HCOOH → Ru(HCOO)₂ + H₂. Its own record lists a doubt.", "r²SCAN+rVV10": 3.38, "rev-vdW-DF2": 3.77, "RPBE": 3.28}, {"member": "acac", "note": "[Ru's share of the crystal] + 2 Hacac → Ru(acac)₂ + H₂. Its own record lists a doubt.", "r²SCAN+rVV10": 2.29, "rev-vdW-DF2": 2.58, "RPBE": 2.38}, {"member": "hfac", "note": "[Ru's share of the crystal] + 2 Hhfac → Ru(hfac)₂ + H₂. Its own record lists a doubt.", "r²SCAN+rVV10": 2.02, "rev-vdW-DF2": 2.31, "RPBE": 2.15}], "agreement": {"margin": 0.03, "all methods but RPBE": {"on_each_member's_sign": {"agree": 3, "disagree": 0}, "on_each_pair's_order": {"agree": 3, "disagree": 0}}, "all methods": {"on_each_member's_sign": {"agree": 3, "disagree": 0}, "on_each_pair's_order": {"agree": 3, "disagree": 0}}, "rev-vdW-DF2 against r²SCAN+rVV10": {"on_each_member's_sign": {"agree": 3, "disagree": 0}, "on_each_pair's_order": {"agree": 3, "disagree": 0}, "mean_difference": 0.323, "mean_absolute_difference_as_percent_of_the_mean_size": 12.6, "mean_absolute_difference_in_changes_between_members_as_percent_of_their_mean_size": 7.4}, "RPBE against r²SCAN+rVV10": {"on_each_member's_sign": {"agree": 3, "disagree": 0}, "on_each_pair's_order": {"agree": 3, "disagree": 0}, "mean_difference": 0.04, "mean_absolute_difference_as_percent_of_the_mean_size": 4.2, "mean_absolute_difference_in_changes_between_members_as_percent_of_their_mean_size": 16.9}}}]}